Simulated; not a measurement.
{"material": "I4₁/amd NbBO₄(100) on Fm-3m Rb₂Se(111)", "family": "junctions of semiconductors and insulators", "design": {"substrate": "Rb2Se", "film": "NbBO4", "fit": 1}, "method": "One abrupt interface between two stoichiometric slabs in vacuum, at 0 K, with the film strained to the substrate. Indices are on the axes of each space group's standard setting. Each crystal was relaxed beforehand in r²SCAN+rVV10 in VASP. The learned potential PET-MAD ranked its faces and endings, and with D3 chose the arrangement, and but for magnetic metals and some other magnets set the film's thinning and inner displacements and each slab's far face, which DFT holds as they are. r²SCAN+rVV10 in our DFT code (PAW, 480 eV, dipole correction) relaxed up to 6 Å on each side of the interface, and the same atoms of each slab alone, for up to three pairs of endings. The values are those of the pair with the highest work of separation less the cost of its two cuts, which is the potential's less what the bare slabs gain in DFT. Band edges are those of the unstrained bulk crystals in HSE06, plus any spin–orbit shift from r²SCAN in VASP, lined up by the atoms' potentials in each slab's middle, and followed to the interface along any field there.", "check_against_measurements": {"summary": "The valence offsets were compared with published measurements on 103 pairs, whatever face was measured, and the conduction offsets on 40, many of them derived from measured gaps. They were 0.91 and 0.93 eV off (root mean square). Half of the valence offsets were within 0.38 eV, but 19 missed by over 1 eV, and the worst by 3.9 eV. Sorted afterwards, those with a face that is said to be made neutral by a partly filled plane, or with a warning of a field, did no better than predicting no change, and those with a gap of over 6 eV were about 1.2 eV off. The work and the dipole are unchecked. About a fifth of the library was added after this comparison: most of its magnets, ordered alloys and semimetals, every crystal of over 24 atoms, and those with Pr, Nd or a noble gas.", "properties": {"valence offset": {"bar": "missed, with a mean error in a change of 0.92 eV, against a bar of 0.35 and 1.76 for predicting no change", "least_change_taken_as_resolved": "0.95 eV"}, "conduction offset": {"bar": "missed, with a mean error in a change of 0.70 eV, against a bar of 0.35 and 1.42 for predicting no change", "least_change_taken_as_resolved": "0.95 eV"}}}, "known_limit": "Our DFT code often warns that a k-mesh, which is shifted off Γ, lacks the crystal's symmetry. For 107 bulk crystals with that warning, the HSE06 gaps were within 0.1 eV of VASP's. Its effect on the slabs is untested.", "warnings": ["Nothing tests how far the two crystals would react in time, or whether this interface could be grown. Other faces, endings or oxygen contents can give very different values."], "caution": "Some of these results are doubtful; see the notes after them.", "substrate": {"formula": "Rb2Se", "space_group": "Fm-3m", "lattice_lengths_A": [7.993, 7.993, 7.993], "face": "(111)", "cells_in_the_ending": 1, "outer_planes_before_relaxing": "Rb, Se at 1.2 Å, Rb at 2.3 Å", "on_the_relaxed_bare_face": "each element's outermost atom lies at a depth of 0.0 Å for Rb and 1.2 Å for Se", "hse06_gap_eV": 2.63, "r2scan_rvv10_gap_without_spin_orbit_coupling_eV": 2.12, "spin_orbit_coupling_included": true, "bare_ionisation_energy_eV": 3.37, "bare_electron_affinity_eV": 0.74}, "film": {"formula": "NbBO4", "space_group": "I4_1/amd", "lattice_lengths_A": [6.216, 6.216, 5.482], "face": "(100)", "cells_in_the_ending": 1, "outer_planes_before_relaxing": "O₂, Nb₂B₂O₄ at 1.1 Å, O₂ at 2.2 Å", "on_the_relaxed_bare_face": "each element's outermost atom lies at a depth of 0.0 Å for O, 1.6 Å for Nb and 1.7 Å for B", "note": "The lattice lengths are the unstrained crystal's, and the bare levels the strained film's.", "hse06_gap_eV": 4.3, "r2scan_rvv10_gap_without_spin_orbit_coupling_eV": 3.18, "spin_orbit_coupling_included": true, "bare_ionisation_energy_eV": 9.04, "bare_electron_affinity_eV": 4.74}, "fit": "3 cells of NbBO₄(100) on 4 of Rb₂Se(111), with [001] along [10-1], in 110.6 Å² and 264 atoms; the film is strained by +5.0% and +3.1% in the plane and −1.5% along its normal", "values": {"valence_offset_eV": -3.44, "conduction_offset_eV": -1.77, "work_of_separation_J_per_m2": 0.27, "shortest_distance_across_A": 2.88, "interface_dipole_eV": 2.23, "alignment": "staggered (type II), with the lower conduction edge in NbBO₄ and the higher valence edge in Rb₂Se"}, "standard_errors": {}, "definitions": {"valence_offset_eV": "The film's valence edge less the substrate's.", "conduction_offset_eV": "The film's conduction edge less the substrate's.", "work_of_separation_J_per_m2": "The energy to part the interface into two relaxed slabs, with the film still strained.", "shortest_distance_across_A": "The shortest distance between an atom of the substrate and one of the film.", "interface_dipole_eV": "How far joining raises the film's levels against the substrate's, from where a common vacuum level puts them."}, "search": ["the learned potential PET-MAD, with D3's dispersion, relaxed 32 placings, and has a work of separation of 0.44 J/m² for this one", "Rb₂Se ends, before relaxing and in one cell of its face, in Rb, Se at 1.2 Å, Rb at 2.3 Å", "NbBO₄ ends, before relaxing and in one cell of its face, in O₂, Nb₂B₂O₄ at 1.1 Å, O₂ at 2.2 Å"], "other_endings": [], "bonding": "shortest distance across 2.88 Å (O–Rb, the film's atom first); contacts within 1.17 times their covalent radii and 0.7 Å of both atoms' shortest: O–Rb 6.3 per nm² at 2.88–3.34 Å, B–Rb 0.9 per nm² at 3.33 Å", "structure": {"cell_A": [[5.652, 0.0, 0.0], [0.0, 19.578, 0.0], [0.0, 0.0, 50.4]], "symbols": "Rb Se Rb Rb Se Rb Rb Se Rb Rb Se Rb Rb Se Rb Rb Se Rb Rb Se Rb Rb Se Rb Rb Se Rb Rb Se Rb Rb Se Rb Rb Se Rb Rb Se Rb Rb Se Rb Rb Se Rb Rb Se Rb O O Nb Nb B B O O O O O O O O Nb Nb B B O O O O O O O O Nb Nb B B O O O O O O O O Nb Nb B B O O O O O O O O Nb Nb B B O O O O O O O O Nb Nb B B O O O O O O O O Nb Nb B B O O O O O O O O Nb Nb B B O O O O O O O O Nb Nb B B O O O O O O O O Nb Nb B B O O O O O O O O Nb Nb B B O O O O O O O O Nb Nb B B O O O O O O O O Nb Nb B B O O O O O O O O Nb Nb B B O O O O O O O O Nb Nb B B O O O O O O O O Nb Nb B B O O O O O O O O Nb Nb B B O O O O O O O O Nb Nb B B O O O O O O", "substrate_atoms": 48, "positions_from_the_learned_potential_A": [[5.65, 3.27, 7.06], [5.65, 0.01, 8.24], [2.83, 1.64, 9.44], [0.0, 0.0, 11.74], [2.83, 1.63, 12.89], [0.0, 3.26, 14.05], [2.83, 1.63, 16.35], [0.0, 3.26, 17.51], [0.0, 0.0, 18.66], [0.01, 3.31, 21.03], [5.58, 19.56, 21.99], [2.6, 1.64, 23.28], [2.82, 8.16, 7.06], [2.82, 4.9, 8.24], [0.0, 6.53, 9.44], [2.83, 4.89, 11.74], [0.0, 6.53, 12.89], [2.83, 8.16, 14.05], [0.0, 6.53, 16.35], [2.83, 8.16, 17.51], [2.83, 4.89, 18.66], [2.83, 8.14, 21.02], [2.9, 4.9, 22.07], [0.28, 6.61, 23.62], [5.65, 13.06, 7.06], [5.65, 9.8, 8.24], [2.83, 11.43, 9.44], [0.0, 9.79, 11.74], [2.83, 11.42, 12.89], [0.0, 13.05, 14.05], [2.83, 11.42, 16.35], [0.0, 13.05, 17.51], [0.0, 9.79, 18.66], [5.64, 13.05, 21.04], [5.58, 9.77, 22.01], [2.42, 11.39, 23.61], [2.82, 17.95, 7.06], [2.82, 14.69, 8.24], [0.0, 16.32, 9.44], [2.83, 14.68, 11.74], [0.0, 16.32, 12.89], [2.83, 17.95, 14.05], [0.0, 16.32, 16.35], [2.83, 17.95, 17.51], [2.83, 14.68, 18.66], [2.82, 17.86, 21.09], [2.9, 14.62, 22.16], [0.26, 16.18, 23.65], [3.39, 8.13, 43.34], [4.2, 11.4, 43.34], [0.16, 11.4, 42.26], [1.78, 8.14, 42.26], [4.53, 8.13, 42.4], [3.07, 11.4, 42.4], [5.54, 9.25, 42.43], [2.05, 10.28, 42.43], [5.54, 7.02, 42.43], [2.05, 5.99, 42.43], [4.03, 11.4, 41.15], [3.57, 8.13, 41.15], [0.65, 11.4, 40.32], [1.29, 8.14, 40.32], [3.12, 8.14, 39.21], [4.48, 11.4, 39.21], [1.71, 11.4, 39.21], [0.23, 8.13, 39.21], [2.67, 6.01, 39.21], [4.93, 7.0, 39.21], [2.67, 10.26, 39.21], [4.93, 9.27, 39.21], [1.26, 8.14, 38.12], [0.68, 11.4, 38.12], [3.51, 8.14, 37.25], [4.09, 11.4, 37.25], [0.28, 11.4, 36.15], [1.66, 8.14, 36.15], [4.54, 8.14, 36.15], [3.06, 11.4, 36.15], [5.51, 9.27, 36.15], [2.08, 10.27, 36.15], [5.51, 7.0, 36.15], [2.08, 6.0, 36.16], [4.08, 11.4, 35.06], [3.51, 8.13, 35.06], [0.68, 11.4, 34.19], [1.26, 8.14, 34.19], [3.11, 8.14, 33.09], [4.49, 11.4, 33.09], [1.71, 11.4, 33.09], [0.23, 8.14, 33.09], [2.69, 6.0, 33.09], [4.91, 7.0, 33.09], [2.69, 10.27, 33.09], [4.91, 9.27, 33.09], [1.26, 8.14, 32.0], [0.68, 11.4, 32.0], [3.51, 8.14, 31.12], [4.09, 11.4, 31.12], [0.3, 11.4, 30.05], [1.65, 8.14, 30.05], [4.54, 8.14, 30.05], [3.06, 11.4, 30.05], [5.49, 9.27, 30.04], [2.11, 10.26, 30.04], [5.49, 7.0, 30.03], [2.1, 6.01, 30.03], [4.12, 11.4, 28.92], [3.48, 8.13, 28.92], [0.76, 11.39, 28.09], [1.2, 8.13, 28.08], [3.01, 8.13, 27.01], [4.6, 11.4, 27.02], [1.69, 11.4, 26.88], [0.26, 8.14, 26.86], [2.71, 5.99, 26.82], [4.88, 7.02, 26.78], [2.72, 10.28, 26.8], [4.89, 9.26, 26.83], [1.38, 8.14, 25.89], [0.56, 4.87, 25.9], [3.39, 1.61, 43.34], [4.2, 4.87, 43.34], [0.16, 4.87, 42.26], [1.78, 1.61, 42.26], [4.53, 1.61, 42.4], [3.07, 4.87, 42.4], [5.54, 2.72, 42.43], [2.05, 3.76, 42.43], [5.54, 0.49, 42.43], [2.05, 19.04, 42.43], [4.03, 4.87, 41.15], [3.57, 1.61, 41.15], [0.65, 4.87, 40.32], [1.29, 1.61, 40.32], [3.12, 1.61, 39.21], [4.48, 4.87, 39.21], [1.71, 4.87, 39.21], [0.23, 1.61, 39.21], [2.67, 19.06, 39.21], [4.93, 0.47, 39.21], [2.67, 3.74, 39.21], [4.93, 2.74, 39.21], [1.26, 1.61, 38.12], [0.68, 4.87, 38.12], [3.51, 1.61, 37.25], [4.09, 4.87, 37.25], [0.28, 4.87, 36.15], [1.66, 1.61, 36.15], [4.54, 1.61, 36.15], [3.06, 4.87, 36.15], [5.51, 2.74, 36.15], [2.08, 3.74, 36.15], [5.51, 0.48, 36.15], [2.08, 19.05, 36.16], [4.08, 4.87, 35.06], [3.51, 1.61, 35.06], [0.68, 4.87, 34.19], [1.26, 1.61, 34.19], [3.11, 1.61, 33.09], [4.49, 4.87, 33.09], [1.71, 4.87, 33.09], [0.23, 1.61, 33.09], [2.69, 19.05, 33.09], [4.91, 0.48, 33.09], [2.69, 3.74, 33.09], [4.91, 2.74, 33.09], [1.26, 1.61, 32.0], [0.68, 4.87, 32.0], [3.51, 1.61, 31.12], [4.09, 4.87, 31.12], [0.29, 4.87, 30.05], [1.65, 1.61, 30.05], [4.54, 1.61, 30.06], [3.05, 4.87, 30.05], [5.49, 2.74, 30.04], [2.1, 3.74, 30.04], [5.49, 0.47, 30.04], [2.1, 19.06, 30.04], [4.11, 4.87, 28.92], [3.48, 1.61, 28.93], [0.74, 4.87, 28.08], [1.2, 1.61, 28.09], [3.01, 1.61, 27.03], [4.57, 4.86, 27.01], [1.68, 4.87, 26.86], [0.26, 1.61, 26.86], [2.71, 19.05, 26.82], [4.88, 0.49, 26.82], [2.71, 3.75, 26.82], [4.88, 2.73, 26.82], [1.39, 1.62, 25.9], [0.56, 17.92, 25.89], [3.39, 14.66, 43.34], [4.2, 17.93, 43.34], [0.16, 17.92, 42.26], [1.78, 14.66, 42.26], [4.53, 14.66, 42.4], [3.07, 17.92, 42.4], [5.54, 15.78, 42.43], [2.05, 16.81, 42.43], [5.54, 13.54, 42.43], [2.05, 12.51, 42.43], [4.03, 17.92, 41.15], [3.57, 14.66, 41.15], [0.65, 17.92, 40.32], [1.29, 14.66, 40.32], [3.12, 14.66, 39.21], [4.48, 17.93, 39.21], [1.71, 17.92, 39.21], [0.23, 14.66, 39.21], [2.67, 12.53, 39.21], [4.93, 13.53, 39.21], [2.67, 16.79, 39.21], [4.93, 15.8, 39.21], [1.26, 14.66, 38.12], [0.68, 17.92, 38.12], [3.51, 14.66, 37.25], [4.09, 17.92, 37.25], [0.28, 17.93, 36.15], [1.66, 14.66, 36.15], [4.54, 14.66, 36.15], [3.06, 17.92, 36.15], [5.51, 15.79, 36.15], [2.08, 16.79, 36.15], [5.51, 13.53, 36.15], [2.08, 12.53, 36.16], [4.08, 17.92, 35.06], [3.51, 14.66, 35.06], [0.68, 17.92, 34.19], [1.26, 14.66, 34.19], [3.11, 14.66, 33.09], [4.49, 17.92, 33.09], [1.71, 17.92, 33.09], [0.23, 14.66, 33.09], [2.69, 12.53, 33.09], [4.91, 13.53, 33.09], [2.69, 16.79, 33.09], [4.91, 15.79, 33.09], [1.26, 14.66, 32.0], [0.68, 17.92, 32.0], [3.51, 14.66, 31.12], [4.09, 17.92, 31.12], [0.29, 17.92, 30.05], [1.65, 14.67, 30.05], [4.54, 14.66, 30.04], [3.06, 17.93, 30.05], [5.49, 15.8, 30.03], [2.1, 16.79, 30.04], [5.49, 13.53, 30.03], [2.1, 12.53, 30.04], [4.11, 17.93, 28.92], [3.48, 14.66, 28.91], [0.74, 17.93, 28.08], [1.2, 14.67, 28.08], [3.01, 14.66, 26.99], [4.58, 17.94, 27.01], [1.68, 17.93, 26.86], [0.26, 14.65, 26.86], [2.72, 12.51, 26.8], [4.88, 13.54, 26.83], [2.71, 16.81, 26.81], [4.88, 15.77, 26.79], [1.36, 14.66, 25.89], [0.58, 11.4, 25.9]], "relaxed_positions_A": [[5.65, 3.27, 7.06], [5.65, 0.01, 8.24], [2.83, 1.64, 9.44], [0.0, 0.0, 11.74], [2.83, 1.63, 12.89], [0.0, 3.26, 14.05], [2.83, 1.63, 16.35], [0.0, 3.26, 17.51], [0.0, 0.0, 18.66], [0.02, 3.32, 21.03], [5.52, 19.55, 22.04], [2.6, 1.62, 23.25], [2.82, 8.16, 7.06], [2.82, 4.9, 8.24], [0.0, 6.53, 9.44], [2.83, 4.89, 11.74], [0.0, 6.53, 12.89], [2.83, 8.16, 14.05], [0.0, 6.53, 16.35], [2.83, 8.16, 17.51], [2.83, 4.89, 18.66], [2.74, 8.16, 21.01], [2.94, 4.93, 22.16], [0.26, 6.62, 23.6], [5.65, 13.06, 7.06], [5.65, 9.8, 8.24], [2.83, 11.43, 9.44], [0.0, 9.79, 11.74], [2.83, 11.42, 12.89], [0.0, 13.05, 14.05], [2.83, 11.42, 16.35], [0.0, 13.05, 17.51], [0.0, 9.79, 18.66], [5.67, 13.04, 21.03], [5.46, 9.8, 22.09], [2.41, 11.4, 23.6], [2.82, 17.95, 7.06], [2.82, 14.69, 8.24], [0.0, 16.32, 9.44], [2.83, 14.68, 11.74], [0.0, 16.32, 12.89], [2.83, 17.95, 14.05], [0.0, 16.32, 16.35], [2.83, 17.95, 17.51], [2.83, 14.68, 18.66], [2.78, 17.85, 21.03], [2.95, 14.62, 22.22], [0.25, 16.18, 23.62], [3.39, 8.14, 43.32], [4.21, 11.4, 43.32], [0.17, 11.4, 42.25], [1.79, 8.14, 42.25], [4.53, 8.13, 42.39], [3.07, 11.4, 42.39], [5.54, 9.25, 42.41], [2.06, 10.28, 42.41], [5.55, 7.02, 42.41], [2.06, 5.99, 42.41], [4.03, 11.4, 41.14], [3.57, 8.14, 41.13], [0.66, 11.4, 40.31], [1.3, 8.14, 40.31], [3.12, 8.14, 39.2], [4.48, 11.4, 39.2], [1.71, 11.4, 39.2], [0.24, 8.14, 39.2], [2.67, 6.01, 39.19], [4.93, 7.0, 39.19], [2.67, 10.27, 39.19], [4.93, 9.27, 39.19], [1.26, 8.14, 38.11], [0.69, 11.4, 38.11], [3.51, 8.14, 37.23], [4.09, 11.4, 37.23], [0.29, 11.4, 36.14], [1.67, 8.14, 36.14], [4.54, 8.14, 36.14], [3.06, 11.4, 36.14], [5.52, 9.27, 36.14], [2.09, 10.27, 36.14], [5.52, 7.01, 36.14], [2.09, 6.0, 36.14], [4.09, 11.4, 35.04], [3.51, 8.14, 35.04], [0.69, 11.4, 34.17], [1.26, 8.14, 34.17], [3.11, 8.14, 33.08], [4.49, 11.4, 33.08], [1.72, 11.4, 33.07], [0.24, 8.14, 33.08], [2.69, 6.0, 33.07], [4.91, 7.01, 33.07], [2.69, 10.27, 33.07], [4.91, 9.27, 33.08], [1.26, 8.14, 31.98], [0.69, 11.4, 31.98], [3.51, 8.14, 31.11], [4.09, 11.4, 31.11], [0.3, 11.4, 30.02], [1.66, 8.14, 30.01], [4.54, 8.14, 30.03], [3.06, 11.4, 30.03], [5.5, 9.27, 30.01], [2.11, 10.26, 30.02], [5.5, 7.0, 30.01], [2.11, 6.01, 30.01], [4.13, 11.4, 28.9], [3.48, 8.13, 28.9], [0.76, 11.4, 28.07], [1.21, 8.13, 28.06], [3.03, 8.13, 26.97], [4.6, 11.4, 26.97], [1.7, 11.4, 26.85], [0.26, 8.15, 26.83], [2.73, 5.98, 26.8], [4.88, 7.03, 26.76], [2.74, 10.29, 26.78], [4.89, 9.25, 26.8], [1.39, 8.14, 25.88], [0.57, 4.87, 25.88], [3.39, 1.61, 43.32], [4.21, 4.88, 43.32], [0.17, 4.87, 42.25], [1.79, 1.61, 42.25], [4.53, 1.61, 42.39], [3.07, 4.87, 42.39], [5.54, 2.73, 42.41], [2.06, 3.76, 42.41], [5.55, 0.5, 42.41], [2.06, 19.04, 42.41], [4.03, 4.87, 41.14], [3.57, 1.61, 41.13], [0.66, 4.87, 40.31], [1.3, 1.61, 40.31], [3.12, 1.61, 39.2], [4.48, 4.88, 39.2], [1.71, 4.87, 39.2], [0.24, 1.61, 39.2], [2.67, 19.06, 39.19], [4.93, 0.48, 39.19], [2.67, 3.74, 39.19], [4.93, 2.75, 39.19], [1.26, 1.61, 38.11], [0.69, 4.87, 38.11], [3.51, 1.61, 37.23], [4.09, 4.87, 37.23], [0.29, 4.88, 36.14], [1.67, 1.61, 36.14], [4.54, 1.61, 36.14], [3.06, 4.87, 36.14], [5.52, 2.74, 36.14], [2.09, 3.74, 36.14], [5.52, 0.48, 36.14], [2.09, 19.06, 36.14], [4.09, 4.87, 35.04], [3.51, 1.61, 35.04], [0.69, 4.87, 34.17], [1.26, 1.61, 34.17], [3.11, 1.61, 33.08], [4.49, 4.87, 33.08], [1.72, 4.87, 33.07], [0.24, 1.61, 33.08], [2.69, 19.06, 33.07], [4.91, 0.48, 33.07], [2.69, 3.74, 33.07], [4.91, 2.74, 33.08], [1.26, 1.61, 31.98], [0.69, 4.87, 31.98], [3.51, 1.61, 31.11], [4.09, 4.87, 31.11], [0.29, 4.88, 30.01], [1.65, 1.61, 30.02], [4.55, 1.61, 30.03], [3.06, 4.87, 30.02], [5.5, 2.75, 30.02], [2.1, 3.74, 30.02], [5.5, 0.47, 30.02], [2.11, 19.06, 30.02], [4.12, 4.87, 28.9], [3.48, 1.61, 28.91], [0.74, 4.87, 28.06], [1.2, 1.61, 28.07], [3.03, 1.61, 27.0], [4.58, 4.86, 26.97], [1.69, 4.87, 26.84], [0.26, 1.61, 26.84], [2.72, 19.04, 26.8], [4.88, 0.5, 26.8], [2.72, 3.75, 26.81], [4.88, 2.72, 26.79], [1.4, 1.61, 25.9], [0.56, 17.92, 25.89], [3.39, 14.66, 43.32], [4.21, 17.93, 43.32], [0.17, 17.92, 42.25], [1.79, 14.66, 42.25], [4.53, 14.66, 42.39], [3.07, 17.93, 42.39], [5.54, 15.78, 42.41], [2.06, 16.81, 42.41], [5.55, 13.55, 42.41], [2.06, 12.52, 42.41], [4.03, 17.92, 41.14], [3.57, 14.66, 41.13], [0.66, 17.93, 40.31], [1.3, 14.66, 40.31], [3.12, 14.66, 39.2], [4.48, 17.93, 39.2], [1.71, 17.93, 39.2], [0.24, 14.66, 39.2], [2.67, 12.53, 39.19], [4.93, 13.53, 39.19], [2.67, 16.79, 39.19], [4.93, 15.8, 39.19], [1.26, 14.66, 38.11], [0.69, 17.93, 38.11], [3.51, 14.66, 37.23], [4.09, 17.93, 37.23], [0.29, 17.93, 36.14], [1.67, 14.66, 36.14], [4.54, 14.66, 36.14], [3.06, 17.93, 36.14], [5.52, 15.79, 36.14], [2.09, 16.8, 36.14], [5.52, 13.53, 36.14], [2.09, 12.53, 36.14], [4.09, 17.93, 35.04], [3.51, 14.66, 35.04], [0.69, 17.93, 34.17], [1.26, 14.66, 34.17], [3.11, 14.66, 33.08], [4.49, 17.93, 33.08], [1.72, 17.93, 33.07], [0.24, 14.66, 33.08], [2.69, 12.53, 33.07], [4.91, 13.53, 33.07], [2.69, 16.8, 33.07], [4.91, 15.79, 33.08], [1.26, 14.66, 31.98], [0.69, 17.93, 31.98], [3.51, 14.66, 31.11], [4.09, 17.93, 31.11], [0.29, 17.92, 30.02], [1.66, 14.66, 30.01], [4.54, 14.66, 30.02], [3.06, 17.93, 30.03], [5.5, 15.8, 30.01], [2.11, 16.79, 30.02], [5.5, 13.53, 30.01], [2.11, 12.54, 30.02], [4.12, 17.93, 28.91], [3.48, 14.67, 28.9], [0.75, 17.93, 28.07], [1.2, 14.67, 28.06], [3.01, 14.67, 26.95], [4.58, 17.94, 26.98], [1.69, 17.93, 26.84], [0.25, 14.66, 26.84], [2.73, 12.51, 26.78], [4.88, 13.55, 26.81], [2.72, 16.82, 26.79], [4.87, 15.77, 26.77], [1.35, 14.66, 25.88], [0.58, 11.41, 25.89]], "largest_force_eV_per_A": 0.042}, "notes_on_the_results": {"warnings": ["In the slab of NbBO₄, the elements' potentials have shifted from the bulk's by amounts that differ by 0.32 eV, and their mean places its edges.", "The joined cell has next to no gap in r²SCAN, so the offsets depend on how the states there are filled.", "Alone, the slab of NbBO₄ has rearranged, moving an atom of O by 1.6 Å. Its bare levels are that slab's, and the work is measured against it."]}, "run_times": ["structure search with the learned potential PET-MAD and D3 (264 atoms): 1,116 s on 16 vCPUs (AMD EPYC).", "r²SCAN+rVV10 potentials and edges of a bulk crystal in our DFT code, 2 runs (3 to 12 atoms): 5 to 6 s each on 16 vCPUs (AMD EPYC).", "HSE06 band edges of a bulk crystal in our DFT code, 2 runs (3 to 12 atoms): 5 to 11 s each on 16 vCPUs (AMD EPYC).", "r²SCAN+rVV10 relaxation of a slab in our DFT code, 3 runs (48 to 264 atoms): 104 to 1,659 s each on 16 vCPUs (Intel Xeon).", "r²SCAN+rVV10 single point of a slab in our DFT code, 3 runs (48 to 264 atoms): 119 to 891 s each on 16 vCPUs (Intel Xeon)."]}